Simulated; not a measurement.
{"property": "local vibrational modes of a defect", "host": "wurtzite GaN", "formula": "GaN", "defect": "Al on a site of Ga paired with an interstitial N", "symbol": "Al_Ga–N_i", "charge": "+3", "space_group_of_the_host": "P6_3mc", "series": ["Local modes of an interstitial N paired with another defect, in wurtzite GaN", "Local modes of Al_Ga–N_i in wurtzite GaN, by charge", "Local modes of Al_Ga–N_i(+3) across hosts"], "method": "Every value is calculated by DFT, and not measured, in the plane-wave PAW program VASP 6.6.1, and is in the meta-GGA r²SCAN unless it's under another method's name. The cell has 156 sites, on the lattice of r²SCAN in our DFT code, with one mean-value k-point, a cutoff of 500 eV and the PAW files Al, Ga_d_GW and N_GW_new. Its charge has a uniform background, and its forces no correction for that. Each run began with a rough one in PBEsol, from neutral atoms, whose mismatch in charge can set off a BRMIX warning there. The form and spin that it starts from were the lowest at this charge in HSE06, in a search of many sites, shapes and spins in our DFT code, on an earlier build, in which this charge is stable for some Fermi levels. That leaves out states whose carrier spreads into the host's bands. Such a search misses a lower form in about 4% of cases. r²SCAN relaxed that start, and moved each light atom (N#2 and Al#1) by ±0.02 Å along three axes. The other force constants began as the perfect supercell's in r²SCAN, with guessed springs for new bonds. Those that a local mode needs were then calculated, by further moves along it, until at least 95% of it lay along calculated moves. That analysis is by our own code. To compare methods, r²SCAN, the screened hybrid HSE06 and the GGAs PBEsol and RPBE were each set to relax the defect in a cell of 72 sites with one k-point, and to move it there along the highest of those modes, up to three (only the highest of a degenerate set), allowing for a small change in their shape. All keep that one lattice. Each method's own would change its values. There is no dispersion term, spin–orbit coupling, temperature or zero-point expansion of the lattice.", "lab_check": "For modes of heavier atoms, r²SCAN passed a check against 45 measured lines in semiconductors, with none in an oxide. It found no mode for one. Its harmonic values of the rest were 2.0% off on average and 9% at worst, and its changes between defects in one host were 8% off, with the right sign in 269 of the 270 that were over 3%. HSE06 was about 2% off, and PBEsol and RPBE 3 to 4% too low. Over both H and heavier atoms, 45 isotope shifts were 4.6% off. Most of the measured lines were read in abstracts, reviews and tables, and no mode in a gap of the host's bands was among them.", "known_error": "Most defects' modes in such crystals differ by under 3% between this cell and a smaller one. But among those for which the smaller was given up, as here, they differed by up to 15%, and no cell larger than this one was tried. Harder PAW files at 950 eV changed 115 defects' modes by 0.5% on average and 7% at most. Moving every atom changed three defects' by at most 0.2%. A mode near a band's edge can count as local in one cell and not in another, and one can be missed if it's weakly localised, above all in a gap, or if it lies mostly on a displaced neighbour. Under 1,000 cm⁻¹ HSE06's values, which come from its forces, are now and then rough. ", "definitions": "A local mode here lies outside the perfect crystal's phonon bands (over 1% above their top, or in a gap and 2.5% clear of them), and has at least 30% of its kinetic energy on the light atoms and their neighbours. The defect's other atoms may have modes of their own, which are given apart, and only where they were calculated and lie over 2% above the bands. The point group is that of the atoms within about 3 Å of the defect, to 0.05 Å. Modes that it makes degenerate are given as one, at their mean, since the cell's shape and its k-points can split them, and can lower the point group too. Wavenumbers are harmonic unless they're called anharmonic, and are for each element's commonest isotope. Whether a mode shows in infrared absorption or Raman scattering isn't calculated. A light atom's force constants and own wavenumbers are with every other atom held, along its three principal axes, and aren't lines of a spectrum. Its quartiles are those of the wavenumbers among which its kinetic energy along that axis is shared once all atoms move. Inside the host's bands these are rough, since they rest mostly on the perfect crystal's force constants, and are no sharp lines. A small v is a vacancy.", "notes": ["In the search this charge was stable over less than 0.15 eV of Fermi levels in HSE06 and not stable in r²SCAN, so it may not occur in equilibrium.", "A smaller cell, of 72 sites, was tried first and given up. A light atom's bond came out 1.0% off the search's.", "PBEsol has no value for a mode that may mix strongly with others in that method, or that it found unstable."], "structure_in_r²SCAN": {"shape": "One Al lies 0.88 Å from a 4-fold site of Ga, with 5 N at 1.86 to 2.18 Å and 3 Ga at 2.68 Å. One N lies 0.90 Å from a 4-fold site of N, with 1 N at 1.12 Å and 1 Al at 1.93 Å. Those two atoms are 1.93 Å apart.", "point_group": "C3v", "atoms_Å": {"Al#1": "0.000 0.000 0.000", "N#2": "0.000 -0.001 1.931", "N#3": "-0.004 -0.007 3.054", "N#4": "1.606 -0.928 0.162", "N#5": "0.000 1.855 0.162", "N#6": "-1.607 -0.926 0.159", "N#7": "0.002 0.002 -2.179", "Ga#8": "1.704 -0.982 -1.818", "Ga#9": "0.003 1.966 -1.817", "Ga#10": "-1.700 -0.980 -1.823"}, "largest_force_left_eV/Å": 0.007}, "electrons_in_r²SCAN": {"net_spin_μB": 0, "least_gap_within_one_spin_at_the_k_point_eV": 1.03, "energies_of_other_net_spins_above_it_unrelaxed_with_72_sites_and_one_k_point_eV": {"2 μB": 1.5}}, "top_of_the_host's_phonon_bands_in_r²SCAN": "742 cm⁻¹, from the force constants of a perfect cell of 156 sites. Those lack the long-range field of the longest longitudinal optical waves, which may lie higher, or in a gap. Without that field a gap among the optical bands can also close, and a mode in it then isn't listed.", "local_modes": [{"r²SCAN_wavenumber_cm⁻¹": 2143, "degeneracy": 1, "lies": "189% above the host's phonon bands", "motion": "It mainly stretches N#3–N#2.", "shares_of_its_kinetic_energy": {"N#2": 0.51, "N#3": 0.49}, "moves_for_a_longest_of_1": {"N#2": "0.00 0.00 -1.00", "N#3": "0.00 -0.01 0.97"}, "changes_of_bonds_with_those_moves": {"N#2–N#3": 1.97, "Al#1–N#2": -1.0}, "direction_of_N#2's_move": "0° from the c axis", "isotopes_in_r²SCAN": [{"change": "¹⁵N in place of ¹⁴N at N#2", "wavenumber_cm⁻¹": 2106, "shift_cm⁻¹": -36.8}, {"change": "¹⁵N in place of ¹⁴N at N#3", "wavenumber_cm⁻¹": 2108, "shift_cm⁻¹": -34.9}], "by_method_with_72_sites_and_one_k_point_cm⁻¹": {"r²SCAN": 2160, "HSE06": 2354, "PBEsol": 2072, "RPBE": 2056}, "methods'_range_as_%_of_their_mean": 13.8}, {"r²SCAN_wavenumber_cm⁻¹": 771, "degeneracy": 2, "split_in_this_cell_into_cm⁻¹": [771, 770], "lies": "4% above the host's phonon bands, but so near them that the longest longitudinal optical waves, which the cell lacks, may reach it", "shares_of_its_kinetic_energy": {"N#4": 0.19, "N#5": 0.19, "Al#1": 0.19, "N#6": 0.19}, "by_method_with_72_sites_and_one_k_point_cm⁻¹": {"r²SCAN": 784, "HSE06": 793, "PBEsol": 756, "RPBE": 773}, "methods'_range_as_%_of_their_mean": 4.8}, {"r²SCAN_wavenumber_cm⁻¹": 754, "degeneracy": 1, "lies": "2% above the host's phonon bands, but so near them that the longest longitudinal optical waves, which the cell lacks, may reach it", "motion": "It's mostly a motion of other atoms, with under a tenth of its kinetic energy on N#2 and Al#1.", "shares_of_its_kinetic_energy": {"N#6": 0.23, "N#5": 0.22, "N#4": 0.22}, "moves_for_a_longest_of_1": {"Al#1": "0.01 0.00 -0.18", "N#2": "0.00 0.00 0.06", "N#3": "0.00 0.00 0.06", "N#4": "0.74 -0.42 0.45", "N#5": "0.00 0.85 0.46", "N#6": "-0.78 -0.44 0.46", "N#7": "0.00 0.01 -0.27", "Ga#8": "-0.05 0.02 -0.01", "Ga#9": "0.00 -0.06 -0.01", "Ga#10": "0.05 0.02 -0.01"}, "changes_of_bonds_with_those_moves": {"Al#1–N#2": 0.24, "Al#1–N#6": 0.95, "Al#1–N#4": 0.9, "Al#1–N#5": 0.9, "Al#1–Ga#9": -0.16, "Al#1–Ga#8": -0.16, "Al#1–Ga#10": -0.15}, "note": "In a cell of 72 sites with one k-point it changed its shape, or by over 6%, so its value is less sure, and the methods aren't compared on it."}, {"r²SCAN_wavenumber_cm⁻¹": 459, "degeneracy": 1, "lies": "in the gap between the host's phonon bands, from 342 to 538 cm⁻¹", "motion": "It's shared by Al#1 and N#2.", "shares_of_its_kinetic_energy": {"Al#1": 0.43, "N#7": 0.2, "N#3": 0.11, "N#2": 0.1}, "moves_for_a_longest_of_1": {"Al#1": "0.01 0.00 -1.00", "N#2": "-0.01 0.00 0.68", "N#3": "0.00 0.00 0.71", "N#4": "-0.15 0.09 -0.23", "N#5": "0.00 -0.17 -0.21", "N#6": "0.15 0.09 -0.22", "N#7": "0.00 0.01 -0.95", "Ga#8": "-0.07 0.04 0.08", "Ga#9": "0.00 -0.08 0.08", "Ga#10": "0.07 0.04 0.08"}, "changes_of_bonds_with_those_moves": {"Al#1–N#2": 1.68, "Al#1–N#6": -0.1, "Al#1–N#4": -0.11, "Al#1–N#5": -0.11, "Al#1–Ga#9": -0.8, "Al#1–Ga#8": -0.8, "Al#1–Ga#10": -0.79}, "direction_of_Al#1's_move": "0° from the c axis", "isotopes_in_r²SCAN": [{"change": "¹⁵N in place of ¹⁴N at N#2", "wavenumber_cm⁻¹": 457, "shift_cm⁻¹": -1.6}]}, {"r²SCAN_wavenumber_cm⁻¹": 429, "degeneracy": 1, "lies": "in the gap between the host's phonon bands, from 342 to 538 cm⁻¹", "shares_of_its_kinetic_energy": {"N#7": 0.55, "Al#1": 0.14, "N#3": 0.07, "N#2": 0.06, "Ga#8": 0.02, "Ga#10": 0.02, "Ga#9": 0.02}, "moves_for_a_longest_of_1": {"Al#1": "0.01 0.00 0.36", "N#2": "-0.01 0.00 -0.32", "N#3": "0.01 0.00 -0.34", "N#4": "-0.03 0.02 -0.13", "N#5": "0.00 -0.04 -0.12", "N#6": "0.04 0.02 -0.13", "N#7": "0.00 0.01 -1.00", "Ga#8": "0.06 -0.03 0.06", "Ga#9": "0.00 0.07 0.06", "Ga#10": "-0.06 -0.03 0.06"}, "changes_of_bonds_with_those_moves": {"Al#1–N#2": -0.68, "Al#1–N#7": 1.36, "Al#1–Ga#9": 0.25, "Al#1–Ga#8": 0.25, "Al#1–Ga#10": 0.26}, "isotopes_in_r²SCAN": [{"change": "¹⁵N in place of ¹⁴N at N#2", "wavenumber_cm⁻¹": 428, "shift_cm⁻¹": -0.9}, {"change": "¹⁵N in place of ¹⁴N at N#7", "wavenumber_cm⁻¹": 421, "shift_cm⁻¹": -8.8}]}, {"r²SCAN_wavenumber_cm⁻¹": 410, "degeneracy": 2, "split_in_this_cell_into_cm⁻¹": [410, 409], "lies": "in the gap between the host's phonon bands, from 342 to 538 cm⁻¹", "motion": "It's shared by Al#1 and N#2.", "shares_of_its_kinetic_energy": {"Al#1": 0.45, "N#2": 0.17, "N#4": 0.05, "N#5": 0.05, "N#6": 0.05, "N#3": 0.04}, "isotopes_in_r²SCAN": [{"change": "¹⁵N in place of ¹⁴N at N#2", "wavenumber_cm⁻¹": 408, "shift_cm⁻¹": -2.1}]}], "light_atoms_in_r²SCAN": [{"atom": "N#2", "neighbours_Å": {"N#3": 1.123, "Al#1": 1.931}, "angle_between_them_°": 180, "principal_axes": [{"axis": "0.00 -0.01 1.00", "force_constant_eV/Å²": 124.2, "own_wavenumber_cm⁻¹": 1553, "quartiles_cm⁻¹": [320, 2140, 2140]}, {"axis": "-0.32 0.95 0.00", "force_constant_eV/Å²": 6.07, "own_wavenumber_cm⁻¹": 343, "quartiles_cm⁻¹": [320, 330, 340]}, {"axis": "0.95 0.32 0.01", "force_constant_eV/Å²": 6.0, "own_wavenumber_cm⁻¹": 341, "quartiles_cm⁻¹": [320, 330, 340]}]}, {"atom": "Al#1", "neighbours_Å": {"N#6": 1.862, "N#4": 1.862, "N#5": 1.862, "N#2": 1.931, "N#7": 2.179, "Ga#9": 2.678, "Ga#8": 2.678, "Ga#10": 2.678}, "principal_axes": [{"axis": "-0.94 0.34 0.00", "force_constant_eV/Å²": 24.5, "own_wavenumber_cm⁻¹": 497, "quartiles_cm⁻¹": [410, 410, 630]}, {"axis": "0.34 0.94 0.00", "force_constant_eV/Å²": 24.5, "own_wavenumber_cm⁻¹": 497, "quartiles_cm⁻¹": [410, 410, 630]}, {"axis": "0.00 0.00 1.00", "force_constant_eV/Å²": 14.5, "own_wavenumber_cm⁻¹": 382, "quartiles_cm⁻¹": [210, 430, 460]}]}], "bonds_by_method_with_72_sites_and_one_k_point_Å": {"N#2–N#3": {"r²SCAN": 1.123, "HSE06": 1.105, "PBEsol": 1.136, "RPBE": 1.138}, "mean from Al#1 to N#6, N#4, N#5 and N#2": {"r²SCAN": 1.869, "HSE06": 1.879, "PBEsol": 1.876, "RPBE": 1.871}}, "host_crystal": {"primitive_cell_Å": ["3.1839 0.0000 0.0000", "-1.5920 2.7574 0.0000", "0.0000 0.0000 5.1846"], "supercell_matrices": {"156 sites": [[3, -1, 1], [-2, -3, 2], [1, -2, -2]], "72 sites": [[-2, 1, 1], [2, -1, 1], [3, 3, 1]]}}, "run_times": ["r²SCAN relaxation, force constants and local modes, in VASP, in the small cell (73 atoms): 7,073 s on 16 vCPUs (Intel Xeon).", "r²SCAN relaxation, force constants and local modes, in VASP, in the main cell (157 atoms): 19,004 s on 32 vCPUs (AMD EPYC).", "r²SCAN relaxation and displacements, in VASP, in the small cell (73 atoms): 1,108 s on 16 vCPUs (AMD EPYC).", "HSE06 relaxation and displacements, in VASP, in the small cell (73 atoms): 6,272 s on 32 vCPUs (AMD EPYC).", "PBEsol relaxation and displacements, in VASP, in the small cell (73 atoms): 408 s on 16 vCPUs (AMD EPYC).", "RPBE relaxation and displacements, in VASP, in the small cell (73 atoms): 814 s on 16 vCPUs (AMD EPYC).", "r²SCAN single point at another spin, in VASP, in the small cell (73 atoms): 219 s on 16 vCPUs (AMD EPYC)."]}